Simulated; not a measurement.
{"series": "Wet etching of TaO(OH)₂–OTaO(OH)₂ by HF₂⁻", "what_changes": "the number of explicit waters", "about": "These values are gathered from the members' own records, and the series may have further members that aren't given here. A pair of members is compared in the methods that have both. The methods disagree on it if two put it in opposite orders, each by more than any stated margin, and it's otherwise too close to tell if one is within that margin. Signs are counted likewise. A percentage is null where the mean size is within the margin. Agreement between methods doesn't show that they're right.", "quantities": [{"quantity": "the free-energy barrier at 25 °C, in kJ/mol, as the largest rise from the separate reactants, their complex or an intermediate", "methods_and_checks": ["Each cluster is a free molecule, whose name gives the bond that breaks after a dash, or as atoms 1 and 2 of its SMILES, and one step's rate isn't a film's etch rate. The functionals' values are def2-TZVPD single points by PySCF 2.15.1, in SMD water unless another continuum is named, on B3LYP-D4's structures, which a learned potential proposed, and with B3LYP-D4's vibrations. Any CCSD(T) is Psi4 1.11's DLPNO, with MP2's correction to the basis limit and ωB97M-V's solvation. The separate reactants are the cluster alone, and the etchant with its waters, each at 1 mol/L but for water, which is pure. Every method's barrier is along the path whose top is the lowest found by ωB97M-V, though it may start from a minimum beside that path, and every method's highest free energy is on that same path, which needn't be the lowest by the other methods. These calculations missed their check against measurements. ωB97M-V's barriers are 13 kJ/mol (17%) off on average for molecules in water, and order 49 of 53 clearly different pairs rightly, but its differences are about as far off as the measured ones are large. Against films' etch rates it's 27 kJ/mol (30%) off for Si, Ge and their compounds, and 44 (54%) too low for metals' oxides. It orders only 24 of 35 clear pairs of films rightly, and wrongly makes nitride faster than silica in dilute HF, and Ge slower than Si in H₂O₂.", "A metal starts with at most four neighbours here, fewer than it has in many solids, and so may react far more easily than its film. Its levels include its uptake of water, which is taken to be fast, so they aren't like for like with a nonmetal's. It can take up only the case's own few waters, which it shares with any second metal, so it may still have too few.", {"for": ["no further water molecules", "1 further water molecule"], "about": "The continuum alone hydrates a small ion too weakly, so with few waters the separate reactants lie too high, by tens of kJ/mol where there are none, and the levels above them are too low. The barrier can still be much higher, with so little water to carry a proton or hydrate the group that leaves."}], "members": [{"member": "no further water molecules", "note": "Binding first. Its record lists a doubt.", "ωB97M-V": 51.8, "PBE0-D3(BJ)": 44.1, "r²SCAN-D4": 48.4, "LC-ωPBE-D3(BJ)": 48.8, "ωB97M-V in C-PCM": 64.9}, {"member": "1 further water molecule", "note": "Binding first.", "ωB97M-V": 60.5, "PBE0-D3(BJ)": 53.0, "r²SCAN-D4": 58.1, "LC-ωPBE-D3(BJ)": 63.0, "ωB97M-V in C-PCM": 77.8}, {"member": "2 further water molecules", "note": "Binding first. Its record lists a doubt.", "ωB97M-V": 69.9, "PBE0-D3(BJ)": 63.7, "LC-ωPBE-D3(BJ)": 72.6}, {"member": "3 further water molecules", "note": "Binding first.", "ωB97M-V": 68.8, "PBE0-D3(BJ)": 60.0, "r²SCAN-D4": 60.8, "LC-ωPBE-D3(BJ)": 67.5, "ωB97M-V in C-PCM": 81.1}, {"member": "4 further water molecules", "note": "Binding first.", "ωB97M-V": 60.0, "PBE0-D3(BJ)": 51.6, "r²SCAN-D4": 53.5, "LC-ωPBE-D3(BJ)": 58.1, "ωB97M-V in C-PCM": 70.6}, {"member": "6 further water molecules", "note": "Binding first. Its record lists a doubt.", "ωB97M-V": 67.8, "PBE0-D3(BJ)": 56.6, "r²SCAN-D4": 62.3, "LC-ωPBE-D3(BJ)": 66.1, "ωB97M-V in C-PCM": 90.4}]}, {"quantity": "the path's highest free energy above the separate reactants at 25 °C, in kJ/mol", "methods_and_checks": ["Each cluster is a free molecule, whose name gives the bond that breaks after a dash, or as atoms 1 and 2 of its SMILES, and one step's rate isn't a film's etch rate. The functionals' values are def2-TZVPD single points by PySCF 2.15.1, in SMD water unless another continuum is named, on B3LYP-D4's structures, which a learned potential proposed, and with B3LYP-D4's vibrations. Any CCSD(T) is Psi4 1.11's DLPNO, with MP2's correction to the basis limit and ωB97M-V's solvation. The separate reactants are the cluster alone, and the etchant with its waters, each at 1 mol/L but for water, which is pure. Every method's barrier is along the path whose top is the lowest found by ωB97M-V, though it may start from a minimum beside that path, and every method's highest free energy is on that same path, which needn't be the lowest by the other methods. These calculations missed their check against measurements. ωB97M-V's barriers are 13 kJ/mol (17%) off on average for molecules in water, and order 49 of 53 clearly different pairs rightly, but its differences are about as far off as the measured ones are large. Against films' etch rates it's 27 kJ/mol (30%) off for Si, Ge and their compounds, and 44 (54%) too low for metals' oxides. It orders only 24 of 35 clear pairs of films rightly, and wrongly makes nitride faster than silica in dilute HF, and Ge slower than Si in H₂O₂.", "A metal starts with at most four neighbours here, fewer than it has in many solids, and so may react far more easily than its film. Its levels include its uptake of water, which is taken to be fast, so they aren't like for like with a nonmetal's. It can take up only the case's own few waters, which it shares with any second metal, so it may still have too few.", {"for": ["no further water molecules", "1 further water molecule"], "about": "The continuum alone hydrates a small ion too weakly, so with few waters the separate reactants lie too high, by tens of kJ/mol where there are none, and the levels above them are too low. The barrier can still be much higher, with so little water to carry a proton or hydrate the group that leaves."}], "members": [{"member": "no further water molecules", "ωB97M-V": 9.9, "PBE0-D3(BJ)": 8.6, "r²SCAN-D4": 0.8, "LC-ωPBE-D3(BJ)": 16.1, "ωB97M-V in C-PCM": 0.9}, {"member": "1 further water molecule", "ωB97M-V": -11.4, "PBE0-D3(BJ)": -6.8, "r²SCAN-D4": -18.5, "LC-ωPBE-D3(BJ)": -7.0, "ωB97M-V in C-PCM": -30.1}, {"member": "2 further water molecules", "ωB97M-V": -32.2, "PBE0-D3(BJ)": -16.9, "r²SCAN-D4": -41.1, "LC-ωPBE-D3(BJ)": -29.3, "ωB97M-V in C-PCM": -78.5}, {"member": "3 further water molecules", "ωB97M-V": -42.8, "r²SCAN-D4": -48.1}, {"member": "4 further water molecules", "ωB97M-V": -54.9, "PBE0-D3(BJ)": -42.6, "r²SCAN-D4": -66.5, "LC-ωPBE-D3(BJ)": -56.4, "ωB97M-V in C-PCM": -102.9}, {"member": "6 further water molecules", "ωB97M-V": -70.8, "PBE0-D3(BJ)": -55.5, "r²SCAN-D4": -73.5, "LC-ωPBE-D3(BJ)": -75.7, "ωB97M-V in C-PCM": -119.0}]}]}